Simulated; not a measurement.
{"formula": "Sr3MgPdO6", "space_group": "R-3c", "property": "phonon spectrum", "method": {"name": "harmonic phonons by finite displacements in r²SCAN", "program": "The DFT code for the forces and phonopy 4.13 for the interpolation, with our own scripts for the force constants and sums", "known_error": "In our tests of r²SCAN on insulators without moments, the highest optical frequency at Γ, without any longitudinal shift, was typically 1.3% from the measured one (91 crystals) and the entropy at 298 K 1.2% (62), with nine in ten within about 6 and 4%, but one soft polar mode was 30% too low."}, "notes": ["The force constants are from frozen waves at 4 distinct wavevectors, on a superlattice that is at least 13 Å across.", "The LO–TO splitting is from Born charges and ε∞ found by perturbation theory with r²SCAN.", "The optical frequencies at Γ are without the shift of the longitudinal modes.", "The sums over the modes are given whether or not the crystal survives to each temperature, and leave out anharmonicity and thermal expansion.", "An instability between the calculated wavevectors could be missed, as could a weak one to a uniform strain.", "The Debye temperature is that of a Debye spectrum with the same mean frequency, and can lie far from the usual one, which rests on the sound waves.", "The dispersion's lines are in the reciprocal axes of the conventional cell, and run from Γ up to the wave that doubles the primitive cell. A point with * is interpolated, which is least sure for the lowest branches, and can make a real mode imaginary. At ζ = 0 the longitudinal modes have their shift for that direction.", "Wavevectors q are in the reciprocal axes of the conventional cell.", "The remaining notes are on the crystal's structure and ground state.", "In our tests on compounds of Rh, Ir, Pd, Pt or Au with oxygen or a halogen, the gap in r²SCAN was typically 30 to 50% narrower than HSE06's, which may itself be too wide."], "structure": {"cell": {"a": 9.635, "c": 11.014}, "sites": [["Sr", "18e", 0.3667, 0, 0.25], ["Mg", "6a", 0, 0, 0.25], ["Pd", "6b", 0, 0, 0], ["O", "36f", 0.0218, 0.1726, 0.3851]], "relaxed_in": "r²SCAN", "starting_structure": "a guess, made by putting other elements into another crystal's structure, and relaxing or resizing it with learned potentials"}, "values": {"has_imaginary_modes": false, "highest_frequency_cm-1": 650, "optical_frequencies_at_gamma_cm-1": [118, 122, 124, 124, 124, 124, 127, 147, 147, 147, 155, 155, 171, 176, 176, 178, 180, 180, 196, 196, 211, 217, 217, 220, 224, 234, 234, 267, 267, 272, 299, 300, 300, 317, 320, 320, 349, 349, 352, 352, 356, 380, 380, 388, 391, 391, 397, 397, 404, 428, 470, 527, 531, 531, 565, 565, 567, 573, 573, 587, 587, 607, 616], "highest_longitudinal_frequency_at_gamma_cm-1": 650, "frequencies_at_zone_boundary_cm-1": {"q = (1/2, 0, 1/2)": [79, 79, 90, 90, 118, 118, 125, 125, 135, 135, 142, 142, 150, 150, 154, 154, 170, 170, 181, 181, 197, 197, 205, 205, 214, 214, 217, 217, 220, 220, 278, 278, 284, 284, 295, 295, 330, 330, 344, 344, 355, 355, 360, 360, 374, 374, 386, 386, 397, 397, 410, 410, 448, 448, 542, 542, 548, 548, 568, 568, 580, 580, 613, 613, 622, 622], "q = (0, 1/2, 1)": [91, 93, 100, 105, 112, 115, 119, 122, 123, 133, 139, 141, 149, 151, 159, 164, 173, 176, 184, 186, 188, 189, 191, 195, 206, 211, 221, 224, 225, 248, 265, 269, 285, 297, 303, 303, 310, 318, 329, 335, 354, 357, 365, 366, 366, 370, 384, 389, 395, 407, 417, 424, 434, 448, 532, 538, 552, 556, 559, 580, 587, 589, 610, 611, 619, 635], "q = (0, 0, 3/2)": [112, 112, 112, 112, 112, 112, 138, 138, 138, 138, 141, 141, 141, 141, 161, 161, 168, 168, 186, 186, 186, 186, 188, 188, 200, 200, 216, 216, 216, 216, 275, 275, 275, 275, 306, 306, 342, 342, 342, 342, 358, 358, 362, 362, 362, 362, 392, 392, 394, 394, 394, 394, 443, 443, 550, 550, 550, 550, 582, 582, 604, 604, 604, 604, 618, 618]}, "dispersion_cm-1": {"(ζ, 0, 0)": {"ζ = 0": [0, 0, 0, 118, 122, 124, 124, 124, 124, 127, 147, 147, 147, 155, 155, 171, 176, 176, 178, 180, 186, 196, 211, 217, 217, 220, 224, 234, 234, 254, 267, 267, 272, 299, 300, 300, 317, 320, 321, 349, 352, 352, 356, 358, 380, 380, 388, 391, 391, 397, 404, 418, 428, 470, 527, 531, 536, 565, 565, 567, 573, 587, 587, 607, 616, 650], "ζ = 3/4*": [85, 93, 98, 100, 111, 117, 124, 127, 132, 133, 141, 144, 148, 158, 160, 163, 165, 171, 172, 183, 189, 190, 196, 196, 207, 208, 217, 227, 232, 240, 266, 268, 286, 298, 305, 308, 310, 318, 320, 341, 346, 358, 365, 367, 370, 377, 386, 391, 398, 399, 417, 419, 432, 449, 536, 537, 547, 555, 559, 578, 589, 598, 605, 616, 617, 629], "ζ = 3/2": [91, 93, 100, 105, 112, 115, 119, 122, 123, 133, 139, 141, 149, 151, 159, 164, 173, 176, 184, 186, 188, 189, 191, 195, 206, 211, 221, 224, 225, 248, 265, 269, 285, 297, 303, 303, 310, 318, 329, 335, 354, 357, 365, 366, 366, 370, 384, 389, 395, 407, 417, 424, 434, 448, 532, 538, 552, 556, 559, 580, 587, 589, 610, 611, 619, 635]}, "(ζ, ζ, 0)": {"ζ = 0": [0, 0, 0, 118, 122, 124, 124, 124, 124, 127, 147, 147, 147, 155, 155, 171, 176, 176, 178, 180, 186, 196, 211, 217, 217, 220, 224, 234, 234, 254, 267, 267, 272, 299, 300, 300, 317, 320, 321, 349, 352, 352, 356, 358, 380, 380, 388, 391, 391, 397, 404, 418, 428, 470, 527, 531, 536, 565, 565, 567, 573, 587, 587, 607, 616, 650], "ζ = 1/3*": [67, 79, 100, 109, 117, 119, 120, 130, 130, 133, 135, 139, 148, 149, 154, 163, 167, 173, 177, 187, 188, 194, 195, 204, 212, 220, 222, 227, 228, 245, 266, 269, 285, 294, 300, 307, 311, 320, 328, 336, 353, 357, 359, 367, 372, 373, 379, 388, 396, 406, 413, 421, 433, 455, 532, 537, 544, 559, 561, 575, 582, 590, 604, 609, 619, 639], "ζ = 1/2": [91, 93, 100, 105, 112, 115, 119, 122, 123, 133, 139, 141, 149, 151, 159, 164, 173, 176, 184, 186, 188, 189, 191, 195, 206, 211, 221, 224, 225, 248, 265, 269, 285, 297, 303, 303, 310, 318, 329, 335, 354, 357, 365, 366, 366, 370, 384, 389, 395, 407, 417, 424, 434, 448, 532, 538, 552, 556, 559, 580, 587, 589, 610, 611, 619, 635]}, "(0, 0, ζ)": {"ζ = 0": [0, 0, 0, 118, 122, 124, 124, 124, 124, 128, 147, 147, 155, 155, 167, 171, 176, 176, 178, 180, 180, 196, 196, 211, 217, 217, 220, 224, 234, 234, 267, 267, 272, 299, 300, 300, 317, 320, 320, 349, 349, 352, 352, 380, 380, 388, 391, 391, 395, 397, 397, 428, 431, 470, 531, 531, 565, 565, 567, 573, 573, 587, 587, 607, 616, 640], "ζ = 3/4*": [69, 69, 105, 105, 110, 123, 127, 127, 131, 131, 132, 144, 152, 154, 156, 156, 174, 174, 186, 186, 186, 195, 195, 198, 198, 208, 210, 215, 232, 232, 272, 272, 282, 297, 297, 311, 319, 319, 334, 336, 336, 364, 366, 366, 381, 381, 391, 391, 398, 398, 402, 426, 442, 445, 538, 538, 550, 550, 552, 579, 579, 610, 610, 611, 613, 626], "ζ = 3/2": [112, 112, 112, 112, 112, 112, 138, 138, 138, 138, 141, 141, 141, 141, 161, 161, 168, 168, 186, 186, 186, 186, 188, 188, 200, 200, 216, 216, 216, 216, 275, 275, 275, 275, 306, 306, 342, 342, 342, 342, 358, 358, 362, 362, 362, 362, 392, 392, 394, 394, 394, 394, 443, 443, 550, 550, 550, 550, 582, 582, 604, 604, 604, 604, 618, 618]}}, "density_of_states": {"bin_width_cm-1": 40, "percent_of_modes": [0, 1, 7, 14, 12, 10, 4, 6, 9, 11, 5, 2, 0, 6, 6, 6, 0]}, "mean_frequency_cm-1": 307, "mean_frequency_by_element_cm-1": {"Sr": 149, "Mg": 299, "Pd": 273, "O": 393}, "debye_temperature_of_the_mean_frequency_K": 589, "widest_gap_cm-1": 57, "branch_groups": [{"branches": 30, "range_cm-1": [0, 254], "kinetic_energy_percent": {"Sr": 59, "O": 25, "Pd": 13}}, {"branches": 24, "range_cm-1": [265, 470], "kinetic_energy_percent": {"O": 74, "Mg": 20}}, {"branches": 12, "range_cm-1": [527, 650], "kinetic_energy_percent": {"O": 90}}], "zero_point_energy_meV_per_atom": 57.1, "vibrational_free_energy_meV_per_atom": {"50 K": 57, "100 K": 55, "200 K": 45, "298 K": 27, "600 K": -67, "1000 K": -248}, "vibrational_entropy_J_per_K_mol_atoms": {"50 K": 1.1, "100 K": 5.1, "200 K": 14.1, "298 K": 21.5, "600 K": 37.1, "1000 K": 49.4}, "isochoric_heat_capacity_J_per_K_mol_atoms": {"50 K": 3.0, "100 K": 9.0, "200 K": 16.8, "298 K": 20.3, "600 K": 23.6, "1000 K": 24.4}, "isochoric_specific_heat_at_298_K_J_per_g_K": 0.457, "mean_on_site_force_constant_N_per_m": {"Sr": 128, "Mg": 137, "Pd": 634, "O": 166}, "rms_displacement_along_one_axis_at_298_K_Å": {"Sr": 0.073, "Mg": 0.076, "Pd": 0.054, "O": 0.081}, "rms_displacement_along_one_axis_at_0_K_Å": {"Sr": 0.038, "Mg": 0.051, "Pd": 0.029, "O": 0.057}, "rms_displacement_by_axis_at_298_K_Å": {"Sr": {"c": 0.075, "perpendicular to c": 0.072}, "Mg": {"c": 0.069, "perpendicular to c": 0.079}, "Pd": {"c": 0.052, "perpendicular to c": 0.055}, "O": {"c": 0.079, "perpendicular to c": 0.083}}}, "ground_state": {"method": "r²SCAN", "program": "dft", "energy_above_hull_meV_per_atom": 0, "magnetic_order": "none"}, "notes_on_the_results": {"notes": ["The zone's boundary is listed only where a wave doubles the cell. The softest mode there has 63% of its kinetic energy on Sr, 16% on O and 16% on Pd, and moves the atoms mostly perpendicular to c. Sr moves furthest."]}, "run_times": {"this_property": ["r²SCAN single point (22 atoms, 4×4×4 k-mesh): 16 s on 4 vCPUs (AMD EPYC).", "r²SCAN single point, 56 runs: from 12 s (22 atoms, 4×4×4 k-mesh) to 46 s (44 atoms, 32 k-points) on 16 vCPUs, summing to 23 min.", "r²SCAN DFPT permittivity and Born charges with their ground state (22 atoms, 54 k-points, further k-points of its own for the field's response): 24 s on 16 vCPUs (AMD EPYC).", "phonopy, phonon spectrum and thermal properties from given force constants (22 atoms): 4 s on 4 vCPUs (AMD EPYC).", "phonopy, phonon density of states from given force constants (22 atoms): 3 s on 4 vCPUs (AMD EPYC).", "phonopy, phonon dispersion from given force constants (22 atoms): 3 s on 4 vCPUs (AMD EPYC).", "Together these used 6.3 vCPU-hours."]}}